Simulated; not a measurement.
{"reaction": "InCl3 + GeH3 → InCl2 + GeH3Cl", "what": "Abstraction in the gas: GeH3 takes Cl from In.", "about": "One reaction of two uncharged molecules in the gas. The first is a precursor for atomic layer or chemical vapour deposition, a fragment of one or the product of its earlier exchanges, and the other a co-reactant, etchant, by-product or radical that it may meet. Such reactions run where doses overlap, and are only analogues of those on a surface. The reaction was listed by rule, so the same pair may react faster in another way, and its molecules may never have been made. Each is taken as a monomer, though some, such as BH3 and many of Al's, dimerise. Formulas show which atoms are joined, and no multiple bonds.", "method": {"program": "PySCF 2.15.1, in Gaussian basis sets with density fitting. Elements beyond Kr have scalar-relativistic core potentials, and lighter ones no relativity.", "search": "The learned potential OrbMol-v2 searched each molecule's shapes, conformers and spins. It sought the path from random guesses with the bonds half made, and by drawing the free molecules together, and followed each saddle down on both sides. Isomers of one complex are taken to interconvert freely.", "structures": "The lowest few forms of each molecule and the lowest path's saddles were relaxed in ωB97X-D3(BJ), in def2-TZVP with def2-SVP on C and H. So were that path's intermediates, and the reactants' complex and the deepest one where the potential binds them by over 34 kJ/mol, in one whole spin. That functional also gave the harmonic vibrations (by finite differences), the dipoles, the Mayer bond orders and the Hirshfeld charges, whose free atoms are spherical, spin-restricted Hartree–Fock ones.", "energies": "Single points on those structures in def2-TZVPD, with no counterpoise correction. ωB97M-V is the main method, and each molecule has the spin that is lowest in it. Open shells are unrestricted, and so is a singlet saddle, pair's complex or molecule with a partly filled d shell, where ωB97X-D3(BJ) finds that lower. Those states were tested for stability only in that functional, from which the others start. The d⁰ molecules of Cr, Ru and Os were tested too, unless a doubt says otherwise, but are taken as open shells only where all four functionals prefer that by 8 kJ/mol or more, since exact exchange favours it. Other singlet molecules are restricted and untested. r²SCAN has no exact exchange, and usually puts barriers too low. Spin–orbit coupling is left out, but for the levels of free O, OH and halogen atoms, which are from separate first-order PBE0 runs in our DFT code.", "CCSD(T)": "On restricted Hartree–Fock orbitals with a frozen core, in def2-TZVPP, plus MP2's change on going to def2-QZVPP. It isn't extrapolated to a complete basis. Transition metals' outer s and p shells, and the d shells of Ga to Br and In to I, are correlated in these valence bases with no counterpoise correction, which overbinds their saddles and complexes (by up to 26 kJ/mol, or 39%, in a few tests in MP2).", "thermal_terms": "Ideal gases at 1 bar, of rigid rotors with unscaled harmonic vibrations, each in one conformer. The entropy of modes under about 100 cm⁻¹ is damped by Grimme's formula. All the methods share these terms.", "rates": "Transition-state theory from the free reactants over each saddle, with Eckart's tunnelling. That is in series with their meeting, as hard spheres 5 Å across, and with the products' parting, by detailed balance with such a meeting (or for a single product, with its falling apart at kT/h). They're forward rates, in the limit of high pressure, with any complex in a steady state. An error of 10 kJ/mol changes one eightfold at 300 °C. The shared entropies' error can be tenfold too, and isn't in the spread."}, "known_errors": ["Against measurements on small molecules, ωB97M-V missed three of our five marks. Its reaction enthalpies are off by 7 kJ/mol on average (8%) in 27 cases with no transition metal, which passed, and by 20 (24%) in 14 with one, which missed. Its 16 rates of abstraction are off threefold on average, which passed. Its 12 other rates are off twentyfold, and their changes between like cases by 106%, which missed. The worst are its only two of transition metals: Ti(NMe2)4 with NH3 is ten million times too slow, for no known reason, and Fe(CO)4 with H2, which changes spin, 20,000 times too fast. Its 20 activation energies are off by 7 kJ/mol (42%), which missed. In that order CCSD(T), which lacks that Ti case, is off by 6%, 16%, elevenfold, eightfold and 21%. Four more cases have no calculated rate. Nearly all the rates are of silanes and germanes, and none is of Mo, W, Ru, Rh or Ir, nor of an exchange between centres, a silylation, an addition to an oxo or a transfer of O.", "In 47 random cases with a rate, most of them small, a separate search from other random starts gave one over ten times higher in 1 (2%), by 300,000 times, and over ten times lower in 2.", "DFT refines only the potential's lowest saddle for a stage, unless that fails. "], "molecules": {"InCl3": {"spin": "singlet", "reacting_bonds": ["In–Cl 2.28 Å, order 1.06"], "charges_e": ["In +0.67"], "dipole_D": 0.01, "symmetry_number": 6}, "GeH3": {"spin": "doublet", "dipole_D": 0.02, "symmetry_number": 3}, "InCl2": {"spin": "doublet", "charges_e": ["In +0.52"], "dipole_D": 2.73, "symmetry_number": 2}, "GeH3Cl": {"spin": "singlet", "reacting_bonds": ["Ge–Cl 2.15 Å, order 1.01"], "charges_e": ["Ge +0.33"], "dipole_D": 2.04, "symmetry_number": 3}}, "reaction_enthalpy_at_298_K_kJ_mol": {"ωB97M-V": -47.7, "PW6B95-D3(BJ)": -58.7, "PBE0-D3(BJ)": -54.6, "r²SCAN-D4": -52.3, "CCSD(T)": -44.1, "range": "14.6 kJ/mol, 28% of their mean size", "signs": "agree"}, "of_which_zero_point_kJ_mol": 7.9, "reaction_entropy_at_298_K_J_mol_K": 9.6, "ωB97M-V_reaction_free_energy_at_1_bar_kJ_mol": {"100 °C": -51.5, "200 °C": -52.7, "300 °C": -54.0, "400 °C": -55.2}, "paths": [{"whole_spin": "doublet", "tries": 264, "path": "The lowest found. A lower one may exist.", "stages": [{"saddle_between": "the reactants' complex and the products' complex, by descents in DFT", "imaginary_mode_cm-1": "184i", "enthalpy_over_the_free_reactants_at_298_K_kJ_mol": {"ωB97M-V": -4.1, "PW6B95-D3(BJ)": -18.1, "PBE0-D3(BJ)": -19.1, "r²SCAN-D4": -20.3, "CCSD(T)": -2.8, "range": "17.5 kJ/mol, 136% of their mean size", "signs": "agree"}, "of_which_zero_point_kJ_mol": 7.3, "entropy_at_298_K_J_mol_K": -136.8, "parting": ["In–Cl 2.53 Å, order 0.51"], "forming": ["Ge–Cl 2.46 Å, order 0.56"], "other_bonds_between_the_two": ["In–Ge 2.83 Å, order 0.50"], "charge_on_the_first_reactants_atoms_e": -0.17, "spin_on_them": 0.68, "structure_Å": "In 0.00 0.00 0.00; Cl -2.14 -0.49 -0.72; Cl 0.30 1.17 1.98; Cl 1.42 -2.09 -0.02; Ge 2.21 -0.47 -1.70; H 3.07 0.57 -0.98; H 1.35 0.08 -2.85; H 3.07 -1.61 -2.26"}], "lowest_complexes_found": [{"what": "the products' complex", "enthalpy_over_the_free_reactants_at_298_K_kJ_mol": {"ωB97M-V": -86.8, "PW6B95-D3(BJ)": -93.3, "PBE0-D3(BJ)": -89.8, "r²SCAN-D4": -89.3, "range": "6.5 kJ/mol, 7% of their mean size", "signs": "agree"}, "entropy_at_298_K_J_mol_K": -130.7, "parting": ["In–Cl 2.75 Å, order 0.29"], "forming": ["Ge–Cl 2.21 Å, order 0.82"], "charge_on_the_first_reactants_atoms_e": -0.26, "spin_on_them": 0.99}, {"what": "the reactants' complex", "enthalpy_over_the_free_reactants_at_298_K_kJ_mol": {"ωB97M-V": -40.2, "PW6B95-D3(BJ)": -47.4, "PBE0-D3(BJ)": -49.5, "r²SCAN-D4": -52.2, "range": "12.0 kJ/mol, 25% of their mean size", "signs": "agree"}, "entropy_at_298_K_J_mol_K": -125.6, "parting": ["In–Cl 2.31 Å, order 0.99"], "forming": ["Ge–Cl 3.84 Å, order 0.03"], "other_bonds_between_the_two": ["In–Ge 2.82 Å, order 0.42"], "charge_on_the_first_reactants_atoms_e": -0.24, "spin_on_them": 0.38}]}], "rates": {"°C": [100, 200, 300, 400], "log10_rate_constant_cm3_per_molecule_and_s": {"ωB97M-V": [-13.1, -13.1, -13.1, -13.1], "PW6B95-D3(BJ)": [-11.1, -11.5, -11.8, -12.0], "PBE0-D3(BJ)": [-11.0, -11.4, -11.7, -11.9], "r²SCAN-D4": [-10.8, -11.3, -11.6, -11.8], "CCSD(T)": [-13.3, -13.2, -13.2, -13.2], "range": [2.5, 1.9, 1.6, 1.4]}, "ωB97M-V_log10_chance_per_collision": [-3.5, -3.6, -3.6, -3.6], "ωB97M-V_limited_at_300_°C_by": "a saddle", "ωB97M-V_tunnelling_factor_at_the_highest_saddle": [1.0, 1.0, 1.0, 1.0]}, "doubts": ["Some of these results are doubtful; see the notes after them."], "notes_on_the_results": {"doubts": ["Its highest saddle lies below the free reactants in electronic energy, where transition-state theory overstates the rate. No barrier was sought on the way into the complex before it."]}, "run_times": ["search over shapes, conformers and spins, with the learned potential OrbMol-v2, 4 runs (3 to 5 atoms): 11 to 13 s each on 4 vCPUs (AMD EPYC, Intel Xeon).", "ωB97X-D3(BJ) relaxations and vibrations, and single points in four functionals, in PySCF (4 atoms): 74 s on 8 vCPUs (AMD EPYC).", "ωB97X-D3(BJ) relaxations and vibrations, and single points in four functionals, in PySCF, 3 runs (3 to 5 atoms): 32 to 104 s each on 4 vCPUs (AMD EPYC).", "search for a reaction's path, with the learned potential OrbMol-v2, 2 runs (8 atoms): 146 to 307 s each on 16 vCPUs (AMD EPYC).", "ωB97X-D3(BJ) saddle search and vibrations, and single points in four functionals, in PySCF (8 atoms): 2,105 s on 8 vCPUs (Intel Xeon).", "ωB97X-D3(BJ) relaxation of a complex, its vibrations, and single points in four functionals, in PySCF, 2 runs (8 atoms): 499 to 616 s each on 8 vCPUs (AMD EPYC).", "CCSD(T) in a triple-zeta basis, and MP2 in that and a quadruple-zeta one, in PySCF (8 atoms): 4,307 s on 16 vCPUs (AMD EPYC).", "CCSD(T) in a triple-zeta basis, and MP2 in that and a quadruple-zeta one, in PySCF, 2 runs (3 to 4 atoms): 120 to 131 s each on 8 vCPUs (AMD EPYC).", "CCSD(T) in a triple-zeta basis, and MP2 in that and a quadruple-zeta one, in PySCF, 2 runs (4 to 5 atoms): 41 to 65 s each on 4 vCPUs (AMD EPYC)."]}